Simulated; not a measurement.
{"series": "Adsorption of the compounds MMe3 on fluorinated bixbyite Y₂O₃(111), with 3.1 bridging F per nm²", "what_changes": "the central atom M", "about": "These values are gathered from the members' own records, and the series may have further members that aren't given here. A pair of members is compared in the methods that have both. The methods disagree on it if two put it in opposite orders, each by more than any stated margin, and it's otherwise too close to tell if one is within that margin. Signs are counted likewise. A percentage is null where the mean size is within the margin. Agreement between methods doesn't show that they're right.", "quantities": [{"quantity": "adsorption energy, in eV", "methods_and_checks": ["Plane-wave PAW DFT, with one adsorbate in a periodic slab's cell. A learned potential proposed the poses, r²SCAN+rVV10 relaxed the best, and the other functionals took its lowest structure, which they relaxed again on metals and left as it was elsewhere, so another form may be lower in them. Each value is for the lowest structure found in which the adsorbate stays whole, counted from the clean slab and the free adsorbate, and is negative for binding. A member that reacted in every start, or in effect in its lowest structure, is missing. Reactions weren't searched for and no barrier was calculated, so a member with no remark on a lower product may be only metastable too. Members can also differ in their cell, as each one's coverage shows, and unlike surfaces in their slab's thickness and in how fully they're ended."], "members": [{"member": "AlMe3", "note": "0.5 per nm²; Al bonded to the surface's O at 1.82 Å; counted from the monomer, though its vapour can be largely dimers; its class is unchecked against measurements", "r²SCAN+rVV10": -2.56, "rev-vdW-DF2": -2.16, "RPBE-D3": -2.03, "HSE06-D3": -2.71, "ωB97M-V": -2.57}, {"member": "GaMe3", "note": "0.5 per nm²; C bonded to the surface's Y at 2.74 Å; its class is unchecked against measurements", "r²SCAN+rVV10": -1.87, "rev-vdW-DF2": -1.48, "RPBE-D3": -1.35, "HSE06-D3": -1.99, "ωB97M-V": -1.86}, {"member": "InMe3", "note": "0.5 per nm²; C bonded to the surface's Y at 2.78 Å; its class is unchecked against measurements", "r²SCAN+rVV10": -1.78, "rev-vdW-DF2": -1.41, "RPBE-D3": -1.3, "HSE06-D3": -1.9, "ωB97M-V": -1.78}], "agreement": {"margin": 0.05, "all methods": {"on_each_member's_sign": {"agree": 3, "disagree": 0}, "on_each_pair's_order": {"agree": 2, "disagree": 0, "too_close_to_tell": 1}}, "rev-vdW-DF2 against r²SCAN+rVV10": {"on_each_member's_sign": {"agree": 3, "disagree": 0}, "on_each_pair's_order": {"agree": 3, "disagree": 0}, "mean_difference": 0.387, "mean_absolute_difference_as_percent_of_the_mean_size": 18.7, "mean_absolute_difference_in_changes_between_members_as_percent_of_their_mean_size": 3.8}, "RPBE-D3 against r²SCAN+rVV10": {"on_each_member's_sign": {"agree": 3, "disagree": 0}, "on_each_pair's_order": {"agree": 2, "disagree": 0, "too_close_to_tell": 1}, "mean_difference": 0.51, "mean_absolute_difference_as_percent_of_the_mean_size": 24.6, "mean_absolute_difference_in_changes_between_members_as_percent_of_their_mean_size": 6.4}, "HSE06-D3 against r²SCAN+rVV10": {"on_each_member's_sign": {"agree": 3, "disagree": 0}, "on_each_pair's_order": {"agree": 3, "disagree": 0}, "mean_difference": -0.13, "mean_absolute_difference_as_percent_of_the_mean_size": 6.3, "mean_absolute_difference_in_changes_between_members_as_percent_of_their_mean_size": 3.8}, "ωB97M-V against r²SCAN+rVV10": {"on_each_member's_sign": {"agree": 3, "disagree": 0}, "on_each_pair's_order": {"agree": 3, "disagree": 0}, "mean_difference": 0.0, "mean_absolute_difference_as_percent_of_the_mean_size": 0.3, "mean_absolute_difference_in_changes_between_members_as_percent_of_their_mean_size": 2.6}}}]}